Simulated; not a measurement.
{"formula": "Rb2PbP4O12", "space_group": "I-4", "property": "band gap", "method": {"name": "HSE06, without phonons or spin–orbit coupling, but for the values that name the coupling", "program": "dft", "known_error": "In our tests on 56 compounds of Tl, Pb or Bi, HSE06 without spin–orbit coupling missed the measured gap by 0.5 eV on average, and was usually too wide."}, "notes": ["The change that spin–orbit coupling makes to the gap is from HSE06 made self-consistent with it.", "In our tests on 16 gaps under 4 eV, HSE06 with the coupling was 0.2 eV narrower than measured on average, and it can be 1 eV narrower in an ionic crystal.", "Coordinates of k are in the reciprocal axes of the conventional cell."], "structure": {"cell": {"a": 7.595, "c": 10.4}, "sites": [["Rb", "4e", 0, 0, 0.1732], ["Pb", "2c", 0, 0.5, 0.25], ["P", "8g", 0.1574, 0.2147, 0.5314], ["O", "8g", 0.0502, 0.8079, 0.5637], ["O", "8g", 0.1224, 0.6891, 0.0438], ["O", "8g", 0.1879, 0.7522, 0.3428]], "relaxed_in": "r²SCAN", "starting_structure": "a guess, made by putting other elements into another crystal's structure, and relaxing or resizing it with learned potentials"}, "values": {"band_gap_eV": 6.58, "gap_type": "indirect", "valence_top_at": "zone-boundary point k = (0, 0, 1)", "conduction_bottom_at": "zone-boundary point k = (0.5, 0.5, 0)", "least_direct_gap_eV": 6.81, "least_direct_gap_at": "zone-boundary point k = (0, 0, 1)", "band_gap_with_spin_orbit_eV": 5.62, "gap_type_with_spin_orbit": "indirect, but nearly direct", "least_direct_gap_with_spin_orbit_eV": 5.65}, "ground_state": {"method": "r²SCAN", "program": "dft", "energy_above_hull_meV_per_atom": 0, "band_gap_eV": 5.74, "band_gap_with_spin_orbit_eV": 4.76, "magnetic_order": "none"}, "run_times": {"this_property": ["HSE06 single point with band energies, 2 runs (19 atoms, 16 k-points): 12 s (bands at 1 k-point) and 21 s (bands at 4 k-points) on 16 vCPUs (AMD EPYC).", "HSE06+SOC single point with band energies (19 atoms, 16 k-points, bands at 1 k-point): 66 s on 16 vCPUs (AMD EPYC).", "Together these used 26 vCPU-minutes."]}}